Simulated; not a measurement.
{"formula": "Sr4TlSb3O", "space_group": "I4/mcm", "property": "plasma frequency and Fermi velocity", "method": {"name": "r²SCAN+rVV10", "program": "The DFT code and BoltzTraP2 26.3.1", "known_error": "In our tests on 28 metals, its plasma frequencies missed the measured ones by 13% in the median and were mostly too high, most of all in the magnets Fe and FeSn, at 1.7 and 2.6 times the measured."}, "notes": ["BoltzTraP2 interpolated the bands from 657 irreducible k-points. The sums over the Fermi surface are at 300 K, without spin–orbit coupling. The plasma frequency is Drude's, unscreened. All electrons are taken to have one mean free path λ, which isn't calculated. Correlations that make electrons heavier are left out."], "caution": "The crystal's structure or ground state is in some doubt; see the notes after the results.", "values": {"plasma_frequency_eV": 1.53, "rms_fermi_velocity_1e5_m_per_s": 3.94, "resistivity_times_mean_free_path_1e-16_ohm_m2": 99.6, "lowest_plasma_frequency_eV": 0.92, "highest_plasma_frequency_eV": 1.76, "resistivity_times_mean_free_path_along_best_axis_1e-16_ohm_m2": 76.1, "resistivity_times_mean_free_path_along_worst_axis_1e-16_ohm_m2": 261}, "structure": {"cell": {"a": 8.377, "c": 15.695}, "sites": [["Sr", "16l", 0.1564, 0.6564, 0.1539], ["Tl", "4c", 0, 0, 0], ["Sb", "4a", 0, 0, 0.25], ["Sb", "8h", 0.3764, 0.8764, 0], ["O", "4b", 0, 0.5, 0.25]], "relaxed_in": "r²SCAN+rVV10", "starting_structure": "a guess, made by putting other elements into another crystal's structure, and relaxing or resizing it with learned potentials"}, "ground_state": {"method": "r²SCAN+rVV10", "program": "dft", "energy_above_hull_meV_per_atom": 4, "magnetic_order": "none"}, "notes_on_the_results": {"notes": ["The plasma frequency is 1.76 eV in the ab plane and 0.92 along c, with a root mean square of 1.53. On their own k-mesh, these sums have 0.18 states per eV and atom at the Fermi level.", "The resistivity times λ is 76.1 × 10⁻¹⁶ Ω m² in the ab plane and 261 along c, with a harmonic mean of 99.6.", "The remaining notes are on the crystal's structure and ground state.", "The ground state's bands, in r²SCAN+rVV10, touch or overlap only slightly, and that functional can close a real gap.", "Spin–orbit coupling takes the ground state's density of states at the Fermi level from 0.16 to 0.08 per eV per atom."]}, "run_times": {"this_property": ["r²SCAN+rVV10 single point with band energies, 9 runs (18 atoms, 5×5×5 k-mesh): from 19 s (bands at 50 k-points) to 1.9 min (bands at 320 k-points) on 16 vCPUs, summing to 9.2 min.", "BoltzTraP2, band interpolation and Boltzmann transport, 5 runs (18 atoms, 4 bands): from 2 s (20 irreducible k-points) to 6 s (657 irreducible k-points) on 4 vCPUs (Intel Xeon), summing to 17 s.", "Together these used 2.5 vCPU-hours."]}}